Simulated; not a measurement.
{"property": "nucleation of a metal on a surface: a small cluster, flat against heaped", "metal": "Fe", "atoms": 6, "substrate": "bare GaN(10-10)", "series": ["Fe clusters on bare GaN(10-10), by the number of atoms", "Clusters of 6 atoms on bare GaN(10-10), by the metal", "Clusters of 6 Fe atoms, by the substrate"], "slab": "The slab was cut from the bulk crystal, with 4 bilayers and a bare, relaxed back. The lowest 2 are held. Its cell has 96 atoms.", "method": "Plane-wave PAW DFT, with a dipole correction, a 2×2 k-mesh and 0.03 eV of Gaussian smearing, from which the energies are extrapolated to none. r²SCAN+rVV10 (cutoff 510 eV) chose the structures. PBEsol (510 eV) and rev-vdW-DF2 (510 eV) relaxed those again wherever they give a value, with no wider search. All are on r²SCAN+rVV10's lattice. HSE06+D3(BJ) (510 eV) gives single points on r²SCAN+rVV10's structures. In the DFT code each final energy had a search for lower electronic states with collinear spins, which doesn't try every magnetic order. There is no spin–orbit, zero-point or thermal term, and no vibrations were calculated. The free atom is in each method's lowest state, which needn't be the real atom's.", "search": "The learned potentials PET-MAD-S v1.6.0 and PET-OMat-S v1.0.0 (with D3) and a third one relaxed 490 random, grown and altered starts, and any that split or came within 4.3 Å of its periodic image was dropped. r²SCAN+rVV10 at 450 eV on a 1×1 k-mesh shifted off Γ began to relax 22 of their low structures, and went on with 8, of which 3 had the full settings. A potential also chose some of the relaxations' steps, but every structure here ends on DFT's own forces (at most 0.06 eV/Å, or 0.08 in the other relaxed methods).", "definitions": "A cluster is heaped if an atom sits on top of others, or stands over 1.2 Å above one and clearly further from the slab, so an upright one counts. Any other is called flat, and can be tilted, puckered or even three-dimensional. Either may be a saddle. One under which a bond of the slab has parted counts apart, as reacted. Reactions, alloying and defects weren't searched for. But for their difference, the energies are of the lower of flat and heaped, and a positive binding is a gain.", "known_errors": "This method missed our own marks against measurements. In r²SCAN+rVV10, dimers' binding on metals had a median error of 47% (0.09 eV; always guessing the measured median gives 34%), too strong in 6 of 14, with the right sign in 10 of 11 changes over 0.1 eV. Lone atoms' binding, nearly all on metals, had a median error of 26% (0.53 eV; always guessing the measured median gives 15%), too strong in 21 of 26, with the right sign in 48 of 62 changes over 0.1 eV. Whether the flat cluster of six is the lower gave the observed wetting in 50 of 59 pairs, and wrongly said 'wets' in 9 and 'does not wet' in 0, while guessing that metals alone are wetted gets 50. No nitride, silica or passivated face was among these. A search of twice the effort from another seed, on 25 random pairs of this sort, ended over 0.1 eV lower for 8 of 129 structures and as much higher for 1 (by at most 1.2 eV, or 11% of that one's binding against free atoms). It found 6 forms that the first hadn't, and missed 3. With a denser mesh (and a metal one layer thicker) or a wider sheet, the binding per atom of 12 clusters of four against free atoms moved by at most 0.09 eV (2%). Heaped less flat moved by at most 0.11 eV (10% of its mean size), but for one case whose new search missed the lowest heap, by 2.0 eV.", "doubts": ["Some of these results are doubtful; see the notes after them."], "note": "Its flat form's atoms differ in height by 1.0 Å, so that form isn't a level layer.", "energies_eV": {"heaped less flat, for the whole cluster (positive if flat is lower)": {"r²SCAN+rVV10": 0.2, "PBEsol": 0.16, "rev-vdW-DF2": 0.1, "HSE06+D3(BJ)": 0.69}, "binding per atom, against lone adatoms": {"r²SCAN+rVV10": 0.7, "PBEsol": 1.31, "rev-vdW-DF2": 1.06, "HSE06+D3(BJ)": 0.35}, "binding of the last atom, against a lone adatom": {"r²SCAN+rVV10": 0.67, "PBEsol": 1.41, "rev-vdW-DF2": 1.12}, "energy per atom over the bulk metal": {"r²SCAN+rVV10": 1.31, "PBEsol": 1.5, "rev-vdW-DF2": 1.33}, "binding per atom, against free atoms": {"r²SCAN+rVV10": 3.58, "PBEsol": 4.15, "rev-vdW-DF2": 3.71, "HSE06+D3(BJ)": 2.89}, "binding against two clusters, of 4 and 2 atoms": {"r²SCAN+rVV10": 1.31, "PBEsol": 1.59, "rev-vdW-DF2": 1.38, "HSE06+D3(BJ)": 1.35}, "binding against two clusters, of 3 and 3 atoms": {"r²SCAN+rVV10": 1.61, "PBEsol": 1.51, "rev-vdW-DF2": 1.31}}, "agreement_on_the_sign": {"heaped less flat, for the whole cluster (positive if flat is lower)": "all 4 methods agree", "binding per atom, against lone adatoms": "all 4 methods agree"}, "structures_in_r²SCAN+rVV10": {"surface_cell_ang": [[10.85, 0.0], [-4.94, 9.09]], "flat": {"shape": "three-dimensional", "raised_atoms": 0, "distances_between_neighbours_ang": [2.21, 2.3, 2.31, 2.37, 2.43, 2.51, 2.54, 2.69, 2.98], "each_atom's_nearest_in_the_slab_ang": ["N 1.99", "Ga 2.58", "N 1.92", "Ga 2.62", "N 1.91", "N 1.92"], "heights_over_the_clean_slab's_highest_atom_but_H_ang": [1.66, 2.38, 1.82, 2.65, 1.62, 1.6], "largest_move_of_a_slab_atom_but_H_ang": 0.64, "bader_charge_e": 1.57, "atoms'_Hirshfeld_moments_muB": [3.2, 3.0, 3.4, 3.1, 3.6, 3.3], "moment_of_the_cell_muB": 20.0, "highest_filled_and_lowest_empty_level_on_the_mesh_from_the_vacuum_eV": [-4.05, -3.5], "binding_within_the_cluster_lifted_off_and_frozen_eV": 10.94, "binding_of_that_frozen_cluster_to_the_slab_eV": 10.53, "distance_to_its_periodic_image_ang": 5.5, "atoms_from_its_middle_ang": ["Fe 0.30 -2.33 -0.29", "Fe 0.42 0.26 0.42", "Fe -1.68 1.21 -0.13", "Fe -1.34 -1.06 0.69", "Fe -0.01 3.11 -0.34", "Fe 2.31 -1.19 -0.35"], "nearest_slab_atoms_ang": ["N 0.65 2.55 -2.04", "N 3.11 -2.03 -1.88", "N -2.14 1.05 -1.99", "N 0.32 -3.49 -1.91", "Ga 1.52 0.83 -1.85", "Ga -1.21 -0.69 -1.90", "Ga -0.89 5.29 -1.63", "Ga 1.44 -2.17 -2.87", "Ga -1.07 2.36 -2.89", "Ga 4.21 -0.70 -2.75", "Ga 1.75 3.92 -2.82", "N 0.46 -0.49 -2.90", "Ga -1.42 -3.71 -2.77", "N -1.99 4.08 -2.88"]}, "heaped": {"shape": "three-dimensional", "raised_atoms": 1, "distances_between_neighbours_ang": [2.29, 2.35, 2.35, 2.38, 2.43, 2.43, 2.47, 2.47, 2.47], "each_atom's_nearest_in_the_slab_ang": ["N 1.90", "N 1.98", "Ga 2.59, Ga 2.60", "N 1.98", "N 1.90", "N 4.12"], "heights_over_the_clean_slab's_highest_atom_but_H_ang": [1.82, 1.67, 2.26, 1.67, 1.82, 3.69], "largest_move_of_a_slab_atom_but_H_ang": 0.47, "bader_charge_e": 1.45, "atoms'_Hirshfeld_moments_muB": [3.5, 3.1, 3.0, 3.1, 3.5, 3.5], "moment_of_the_cell_muB": 20.0, "highest_filled_and_lowest_empty_level_on_the_mesh_from_the_vacuum_eV": [-3.86, -3.72], "binding_within_the_cluster_lifted_off_and_frozen_eV": 11.17, "binding_of_that_frozen_cluster_to_the_slab_eV": 10.1, "distance_to_its_periodic_image_ang": 6.2, "atoms_from_its_middle_ang": ["Fe -0.16 2.69 -0.34", "Fe -0.22 -2.09 -0.49", "Fe -0.14 0.26 0.11", "Fe 1.87 -0.96 -0.49", "Fe -2.17 1.60 -0.34", "Fe 0.82 -1.50 1.54"], "nearest_slab_atoms_ang": ["N -2.54 1.34 -2.19", "N 0.26 2.86 -2.19", "N 2.72 -1.70 -2.11", "N -0.05 -3.21 -2.11", "Ga -1.52 -0.38 -1.99", "Ga 1.14 1.07 -1.99", "Ga 1.00 -1.85 -3.06", "Ga -1.43 2.63 -3.06", "Ga -1.79 -3.40 -2.96", "Ga 3.83 -0.35 -2.96", "N 0.09 -0.16 -3.15", "Ga -4.25 1.13 -2.98", "Ga 1.37 4.18 -2.98"]}}, "states_in_HSE06+D3(BJ)": {"flat": {"moment_of_the_cell_muB": 20.0, "highest_filled_and_lowest_empty_level_on_the_mesh_from_the_vacuum_eV": [-4.18, -3.1]}, "heaped": {"moment_of_the_cell_muB": 20.0, "highest_filled_and_lowest_empty_level_on_the_mesh_from_the_vacuum_eV": [-3.94, -3.36]}, "clean slab": {"band_edges_from_the_vacuum_on_a_2x2_mesh_through_Gamma_eV": [-6.27, -3.46]}, "D3's_part_of_heaped_less_flat_which_can_jump_with_coordination_eV": 0.34}, "lone_adatom": {"binding_against_the_free_atom_eV": {"r²SCAN+rVV10": 2.87, "PBEsol": 2.85, "rev-vdW-DF2": 2.64, "HSE06+D3(BJ)": 2.54}, "in_r²SCAN+rVV10": {"each_atom's_nearest_in_the_slab_ang": ["N 1.93"], "heights_over_the_clean_slab's_highest_atom_but_H_ang": [1.56], "largest_move_of_a_slab_atom_but_H_ang": 0.4, "bader_charge_e": 0.46, "atoms'_Hirshfeld_moments_muB": [3.8], "moment_of_the_cell_muB": 4.0, "highest_filled_and_lowest_empty_level_on_the_mesh_from_the_vacuum_eV": [-4.74, -3.52]}}, "free_atom's_unpaired_electrons": {"r²SCAN+rVV10": 4.0, "PBEsol": 4.0, "rev-vdW-DF2": 4.0, "HSE06+D3(BJ)": 4.0}, "bulk_metal_cohesive_energy_eV": {"r²SCAN+rVV10": 4.88, "PBEsol": 5.66, "rev-vdW-DF2": 5.03}, "clean_slab_in_r²SCAN+rVV10": {"band_edges_from_the_vacuum_on_a_2x2_mesh_through_Gamma_eV": [-5.87, -3.91]}, "other_runs": "Those of the lone adatom, the clean slab and the other references are in this pair's record of two atoms, and each smaller cluster's in its own.", "notes_on_the_results": {"doubts": ["The lone adatom is only metastable. A separate search found one that stretches or opens a bond of the surface, and is more strongly bound by 0.94 eV in r²SCAN+rVV10 (25% of its binding).", "With 6 Fe a learned potential gave a lower structure that came too near its periodic image, such as an endless chain, so a larger cell may hold a lower and longer shape.", "With 4 Fe a reacted structure lies lower in r²SCAN+rVV10, so the intact ones that the energies use are only metastable.", "The program questioned the state or energy of the heaped cluster in HSE06+D3(BJ) (dispersion_reference_change, lost_charge_order)."]}, "run_times": ["relaxations with a learned potential, and not DFT, 5 runs (102 atoms): 1 to 21 s each on one shared H100.", "search for a cluster's structures on the learned potential PET-MAD-S v1.6.0 (102 atoms): 564 s on 8 vCPUs (AMD EPYC).", "search for a cluster's structures on the learned potential PET-OMat-S v1.0.0 (102 atoms): 536 s on 8 vCPUs (AMD EPYC).", "r²SCAN+rVV10 points of a first look at a cluster, in the DFT code, 10 runs (102 atoms): 12 to 16 s each on one H100.", "r²SCAN+rVV10 points of a first look at a cluster (first steps chosen on PET-MAD-S v1.6.0, corrected to them), in the DFT code, 8 runs (102 atoms): 20 to 31 s each on one H100.", "r²SCAN+rVV10 points of a first look at a cluster (first steps chosen on PET-OMat-S v1.0.0, corrected to them), in the DFT code, 4 runs (102 atoms): 18 to 19 s each on one H100.", "r²SCAN+rVV10 points that relax a cluster, in the DFT code, 7 runs (102 atoms): 10 to 13 s each on one H100.", "r²SCAN+rVV10 points that relax a cluster (first steps chosen on PET-OMat-S v1.0.0, corrected to them), in the DFT code (102 atoms): 33 s on one H100.", "r²SCAN+rVV10 points that relax a cluster, with the search for lower states (first steps chosen on PET-OMat-S v1.0.0, corrected to them), in the DFT code (102 atoms): 78 s on one H100.", "r²SCAN+rVV10 points that relax a cluster, with the search for lower states, in the DFT code, 2 runs (102 atoms): 63 to 79 s each on one H100.", "PBEsol points that relax a cluster, with the search for lower states, in the DFT code, 2 runs (102 atoms): 39 to 55 s each on one H100.", "rev-vdW-DF2 points that relax a cluster, with the search for lower states, in the DFT code, 2 runs (102 atoms): 45 to 62 s each on one H100.", "HSE06+D3(BJ) single point of a cluster on its slab, with the search for lower states, in the DFT code, 2 runs (102 atoms): 313 to 369 s each on one H100.", "r²SCAN+rVV10 single points of a cluster lifted off its slab, with the search for lower states, in the DFT code, 2 runs (6 atoms): 28 to 49 s each on one H100."]}